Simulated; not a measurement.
{"material": "P6₃/mmc InGaO₃(0001) on P-3m1 Ho₂O₂Se(0001)", "family": "junctions of semiconductors and insulators", "design": {"substrate": "Ho2O2Se", "film": "InGaO3", "fit": 1}, "method": "One abrupt interface between two stoichiometric slabs in vacuum, at 0 K, with the film strained to the substrate. Indices are on the axes of each space group's standard setting. Each crystal was relaxed beforehand in r²SCAN+rVV10 in VASP. The learned potential PET-MAD ranked its faces and endings, and with D3 chose the arrangement, and but for magnetic metals and some other magnets set the film's thinning and inner displacements and each slab's far face, which DFT holds as they are. r²SCAN+rVV10 in our DFT code (PAW, 480 eV, dipole correction) relaxed up to 6 Å on each side of the interface, and the same atoms of each slab alone, for up to three pairs of endings. The values are those of the pair with the highest work of separation less the cost of its two cuts, which is the potential's less what the bare slabs gain in DFT. Band edges are those of the unstrained bulk crystals in HSE06, plus any spin–orbit shift from r²SCAN in VASP, lined up by the atoms' potentials in each slab's middle, and followed to the interface along any field there.", "check_against_measurements": {"summary": "The valence offsets were compared with published measurements on 103 pairs, whatever face was measured, and the conduction offsets on 40, many of them derived from measured gaps. They were 0.91 and 0.93 eV off (root mean square). Half of the valence offsets were within 0.38 eV, but 19 missed by over 1 eV, and the worst by 3.9 eV. Sorted afterwards, those with a face that is said to be made neutral by a partly filled plane, or with a warning of a field, did no better than predicting no change, and those with a gap of over 6 eV were about 1.2 eV off. The work and the dipole are unchecked. About a fifth of the library was added after this comparison: most of its magnets, ordered alloys and semimetals, every crystal of over 24 atoms, and those with Pr, Nd or a noble gas.", "properties": {"valence offset": {"bar": "missed, with a mean error in a change of 0.92 eV, against a bar of 0.35 and 1.76 for predicting no change", "least_change_taken_as_resolved": "0.95 eV"}, "conduction offset": {"bar": "missed, with a mean error in a change of 0.70 eV, against a bar of 0.35 and 1.42 for predicting no change", "least_change_taken_as_resolved": "0.95 eV"}}}, "known_limit": "Where our DFT code holds a lanthanide's 4f shell in the core, it uses pslibrary's PAW files with an added f projector. That projector was set by agreement with VASP, so a repeat in VASP isn't wholly independent.", "warnings": ["The 4f electrons of Ho are held in the core, as for a trivalent atom, by pslibrary's PAW files with an added f projector that was set by agreement with VASP.", "Nothing tests how far the two crystals would react in time, or whether this interface could be grown. Other faces, endings or oxygen contents can give very different values."], "caution": "Some of these results are doubtful; see the notes after them.", "substrate": {"formula": "Ho2O2Se", "space_group": "P-3m1", "lattice_lengths_A": [3.79, 3.79, 6.744], "face": "(0001)", "cells_in_the_ending": 1, "outer_planes_before_relaxing": "O, Ho at 0.6 Å, Se at 2.5 Å", "on_the_relaxed_bare_face": "each element's outermost atom lies at a depth of 0.0 Å for O, 0.6 Å for Ho and 2.5 Å for Se", "hse06_gap_eV": 2.96, "r2scan_rvv10_gap_without_spin_orbit_coupling_eV": 2.48, "spin_orbit_coupling_included": true, "bare_ionisation_energy_eV": 4.87, "bare_electron_affinity_eV": 1.91}, "film": {"formula": "InGaO3", "space_group": "P6_3/mmc", "lattice_lengths_A": [3.322, 3.322, 12.027], "face": "(0001)", "cells_in_the_ending": 2, "outer_planes_before_relaxing": "GaO, O₂ at 2.0 Å", "on_the_relaxed_bare_face": "each element's outermost atom lies at a depth of 0.0 Å for O, 0.7 Å for Ga and 3.5 Å for In", "note": "The lattice lengths are the unstrained crystal's, and the bare levels the strained film's.", "hse06_gap_eV": 3.3, "r2scan_rvv10_gap_without_spin_orbit_coupling_eV": 2.19, "spin_orbit_coupling_included": true, "bare_ionisation_energy_eV": 8.16, "bare_electron_affinity_eV": 4.87}, "fit": "4 cells of InGaO₃(0001) on 3 of Ho₂O₂Se(0001), with [2-1-10] along [1-100], in 37.3 Å² and 105 atoms; the film is strained by −1.2% and −1.2% in the plane and +1.2% along its normal", "values": {"valence_offset_eV": -2.57, "conduction_offset_eV": -2.23, "work_of_separation_J_per_m2": 1.43, "shortest_distance_across_A": 1.92, "interface_dipole_eV": 0.73, "alignment": "staggered (type II), with the lower conduction edge in InGaO₃ and the higher valence edge in Ho₂O₂Se"}, "standard_errors": {}, "definitions": {"valence_offset_eV": "The film's valence edge less the substrate's.", "conduction_offset_eV": "The film's conduction edge less the substrate's.", "work_of_separation_J_per_m2": "The energy to part the interface into two relaxed slabs, with the film still strained.", "shortest_distance_across_A": "The shortest distance between an atom of the substrate and one of the film.", "interface_dipole_eV": "How far joining raises the film's levels against the substrate's, from where a common vacuum level puts them."}, "search": ["the learned potential PET-MAD, with D3's dispersion, relaxed 32 placings, and has a work of separation of 1.37 J/m² for this one", "Ho₂O₂Se ends, before relaxing and in one cell of its face, in O, Ho at 0.6 Å, Se at 2.5 Å", "InGaO₃(0001) is made neutral by a partly filled outer plane, and ends, before relaxing and in 2 cells of its face, in GaO, O₂ at 2.0 Å", "the potential has no spin, and was given Y in place of Ho"], "other_endings": [], "bonding": "shortest distance across 1.92 Å (Ga–O, the film's atom first); contacts within 1.17 times their covalent radii and 0.7 Å of both atoms' shortest: Ga–O 5.4 per nm² at 1.92–2.14 Å, O–Ho 5.4 per nm² at 2.16–2.20 Å", "structure": {"cell_A": [[0.0, 6.564, 0.0], [-5.684, -3.282, 0.0], [0.0, 0.0, 53.76]], "symbols": "O Ho Se Ho O O Ho Se Ho O O Ho Se Ho O O Ho Se Ho O O Ho Se Ho O O Ho Se Ho O O Ho Se Ho O O Ho Se Ho O O Ho Se Ho O Ga O O O In In O O Ga O Ga O O O In In O O Ga O Ga O O O In In O O O Ga Ga O O O In In O O Ga O Ga O O O In In O O Ga O Ga O O O In In O O O Ga", "substrate_atoms": 45, "positions_from_the_learned_potential_A": [[-3.79, 2.19, 7.16], [-1.9, 1.09, 7.74], [-3.79, 0.0, 9.74], [-3.79, 2.19, 11.74], [-1.89, 1.09, 12.32], [-3.79, 2.19, 14.01], [-1.89, 1.09, 14.57], [-3.79, 0.0, 16.54], [-3.79, 2.19, 18.5], [-1.89, 1.09, 19.06], [-3.79, 2.19, 20.76], [-1.9, 1.1, 21.36], [-3.85, 0.03, 23.34], [-3.74, 2.23, 25.45], [-1.9, 1.06, 25.87], [-0.0, 2.19, 7.16], [-3.79, 4.37, 7.74], [-0.0, 0.0, 9.74], [-0.0, 2.19, 11.74], [-3.79, -2.19, 12.32], [-0.0, 2.19, 14.01], [-3.79, -2.19, 14.57], [0.0, 0.0, 16.54], [-0.0, 2.19, 18.5], [-3.79, -2.19, 19.06], [-0.0, 2.19, 20.76], [-3.79, 4.38, 21.36], [-5.65, 3.27, 23.34], [-0.0, 2.12, 25.41], [-3.65, 4.37, 25.81], [-1.89, 5.47, 7.16], [-0.0, 4.37, 7.74], [-1.9, 3.28, 9.74], [-1.9, -1.1, 11.74], [-0.0, 4.38, 12.32], [-1.89, 5.47, 14.01], [-0.0, 4.38, 14.57], [-1.89, 3.28, 16.54], [-1.89, 5.47, 18.5], [-0.0, 4.38, 19.06], [-1.89, 5.47, 20.76], [-0.01, 4.38, 21.35], [-1.88, 3.27, 23.31], [-1.93, -1.05, 25.22], [-0.22, 4.35, 26.07], [-1.5, 2.22, 45.87], [-1.58, 0.58, 46.6], [-3.77, 0.58, 44.04], [-1.04, 2.22, 44.11], [-4.73, 2.22, 43.07], [-1.97, 0.58, 42.89], [-2.88, -1.06, 41.87], [-0.05, 0.58, 41.95], [-2.88, -1.06, 39.94], [-4.78, 2.22, 39.95], [-0.04, 0.58, 39.94], [-1.94, 0.58, 39.95], [-2.88, -1.06, 37.98], [-0.04, 0.58, 37.98], [-4.78, 2.22, 36.9], [-1.94, 0.58, 36.9], [-3.83, 0.58, 35.83], [-0.99, 2.22, 35.83], [-3.83, 0.58, 33.86], [-4.78, 2.22, 33.86], [-0.99, 2.22, 33.86], [-1.94, 0.58, 33.86], [-3.79, 0.54, 31.88], [-0.98, 2.23, 31.88], [-4.74, 2.23, 30.91], [-1.91, 0.59, 30.72], [-3.12, -1.4, 29.49], [-5.62, -2.69, 29.75], [-4.39, 2.5, 27.58], [-4.35, -2.37, 28.33], [-1.5, 5.5, 45.87], [-1.58, 3.86, 46.6], [-3.77, 3.86, 44.04], [-1.04, 5.5, 44.11], [-4.73, -1.06, 43.07], [-1.97, 3.86, 42.89], [-2.88, 2.22, 41.87], [-0.05, 3.86, 41.95], [-2.88, 2.22, 39.94], [-4.78, -1.06, 39.95], [-0.04, 3.86, 39.94], [-1.94, 3.86, 39.95], [-2.88, 2.22, 37.98], [-0.04, 3.86, 37.98], [-4.78, -1.06, 36.9], [-1.94, 3.86, 36.9], [-3.83, 3.86, 35.83], [-0.99, 5.5, 35.83], [-3.83, 3.86, 33.86], [-4.78, -1.06, 33.86], [-0.99, 5.5, 33.86], [-1.94, 3.86, 33.86], [-3.82, 3.87, 31.94], [-1.05, 5.51, 31.81], [-4.78, -1.05, 30.94], [-1.97, 3.82, 30.76], [-2.89, 2.16, 29.82], [-0.04, 3.98, 29.7], [-5.1, -0.89, 27.52], [-5.31, 0.9, 27.9]], "relaxed_positions_A": [[-3.79, 2.19, 7.16], [-1.9, 1.09, 7.74], [-3.79, 0.0, 9.74], [-3.79, 2.19, 11.74], [-1.89, 1.09, 12.32], [-3.79, 2.19, 14.01], [-1.89, 1.09, 14.57], [-3.79, 0.0, 16.54], [-3.79, 2.19, 18.5], [-1.89, 1.09, 19.06], [-3.79, 2.19, 20.76], [-1.9, 1.1, 21.32], [-3.85, 0.01, 23.29], [-3.73, 2.21, 25.32], [-1.92, 1.05, 25.76], [0.0, 2.19, 7.16], [-3.79, 4.37, 7.74], [-0.0, 0.0, 9.74], [-0.0, 2.19, 11.74], [-3.79, -2.19, 12.32], [0.0, 2.19, 14.01], [-3.79, -2.19, 14.57], [0.0, 0.0, 16.54], [0.0, 2.19, 18.5], [-3.79, -2.19, 19.06], [0.0, 2.19, 20.76], [-3.79, 4.38, 21.32], [-5.65, 3.27, 23.29], [-0.06, 2.13, 25.29], [-3.6, 4.36, 25.93], [-1.89, 5.47, 7.16], [-0.0, 4.37, 7.74], [-1.9, 3.28, 9.74], [-1.9, -1.1, 11.74], [0.0, 4.38, 12.32], [-1.89, 5.47, 14.01], [0.0, 4.38, 14.57], [-1.89, 3.28, 16.54], [-1.89, 5.47, 18.5], [0.0, 4.38, 19.06], [-1.89, 5.47, 20.76], [-0.0, 4.37, 21.32], [-1.9, 3.28, 23.26], [-1.94, -1.04, 25.14], [-0.24, 4.35, 25.89], [-1.42, 2.22, 45.63], [-1.5, 0.58, 46.35], [-3.69, 0.58, 43.79], [-0.96, 2.22, 43.86], [-4.65, 2.22, 42.82], [-1.88, 0.58, 42.64], [-2.79, -1.06, 41.62], [0.04, 0.58, 41.7], [-2.8, -1.06, 39.7], [-4.69, 2.22, 39.7], [0.04, 0.58, 39.7], [-1.85, 0.58, 39.7], [-2.8, -1.06, 37.73], [0.04, 0.58, 37.73], [-4.69, 2.22, 36.65], [-1.85, 0.58, 36.65], [-3.75, 0.58, 35.58], [-0.9, 2.22, 35.58], [-3.75, 0.58, 33.61], [-4.69, 2.22, 33.61], [-0.9, 2.22, 33.61], [-1.85, 0.58, 33.61], [-3.71, 0.53, 31.64], [-0.89, 2.23, 31.66], [-4.65, 2.24, 30.66], [-1.8, 0.59, 30.47], [-3.04, -1.41, 29.22], [-5.52, -2.71, 29.5], [-4.37, 2.43, 27.41], [-4.22, -2.35, 27.97], [-1.42, 5.51, 45.63], [-1.5, 3.87, 46.35], [-3.69, 3.86, 43.79], [-0.96, 5.51, 43.86], [-4.65, -1.06, 42.82], [-1.88, 3.86, 42.64], [-2.79, 2.22, 41.62], [0.04, 3.86, 41.7], [-2.8, 2.22, 39.7], [-4.69, -1.06, 39.7], [0.04, 3.86, 39.7], [-1.85, 3.86, 39.7], [-2.8, 2.22, 37.73], [0.04, 3.86, 37.73], [-4.69, -1.06, 36.65], [-1.85, 3.86, 36.65], [-3.75, 3.87, 35.58], [-0.9, 5.51, 35.58], [-3.75, 3.86, 33.61], [-4.69, -1.06, 33.61], [-0.9, 5.5, 33.61], [-1.85, 3.86, 33.61], [-3.74, 3.89, 31.7], [-0.97, 5.52, 31.59], [-4.7, -1.05, 30.65], [-1.89, 3.83, 30.55], [-2.79, 2.17, 29.59], [0.02, 3.98, 29.51], [-5.23, -0.91, 27.38], [-5.33, 0.89, 27.71]], "largest_force_eV_per_A": 0.068}, "notes_on_the_results": {"warnings": ["InGaO₃'s bare levels, and so the dipole, are those of its partly filled plane, and may be far from a real surface's. So may the line-up, where the crystals hardly bond.", "The joined cell has rearranged, moving an atom of Ga in InGaO₃ by 1.5 Å, and another search could end elsewhere."]}, "run_times": ["structure search with the learned potential PET-MAD and D3 (105 atoms): 226 s on 16 vCPUs (AMD EPYC).", "r²SCAN+rVV10 potentials and edges of a bulk crystal in our DFT code, 2 runs (5 to 10 atoms): 5 to 6 s each on 16 vCPUs (AMD EPYC).", "HSE06 band edges of a bulk crystal in our DFT code (5 atoms): 34 s on 16 vCPUs (AMD EPYC).", "HSE06 band edges of a bulk crystal in our DFT code (10 atoms): 8 s on 16 vCPUs (AMD EPYC).", "r²SCAN+rVV10 relaxation of a slab in our DFT code, 3 runs (45 to 105 atoms): 42 to 717 s each on 16 vCPUs (AMD EPYC).", "r²SCAN+rVV10 single point of a slab in our DFT code, 3 runs (45 to 105 atoms): 20 to 103 s each on 16 vCPUs (AMD EPYC)."]}